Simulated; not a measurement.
{"formula": "Fr2Ag2SeS", "space_group": "P2_1/m", "property": "Bader charges", "method": {"name": "r²SCAN+rVV10, with Bader's analysis of the density", "program": "our DFT code", "known_error": "In our tests on over 100 crystals, our DFT code's and VASP's mean charges of an element differed by 0.01 e in the median, and by about 0.3 e at most, in perchlorates, where our DFT code's match a calculation with all the electrons."}, "notes": ["Sites are numbered by element in the order of the structure's list, and are given only where an element's atoms differ by 0.05 e or more.", "A Bader charge is not an oxidation state: in a salt it's usually smaller, and in an alloy it also counts how the atoms share the space.", "Our own script averages the atoms' charges, and gives any maximum of the density on a bond between two like atoms of a non-metal or metalloid to those atoms.", "The values leave out spin–orbit coupling.", "The remaining notes are on the crystal's structure and ground state.", "Nearly all the compounds of Fr from which the hull is built are copies of like elements' compounds, so a missing competing phase is likelier than usual.", "r²SCAN+rVV10 puts Cu's and Ag's filled d levels too high, so such a compound's gap is typically 0.6 to 1.1 eV too narrow, and can close."], "caution": "The crystal's structure or ground state is in some doubt; see the notes after the results.", "structure": {"cell": {"a": 7.262, "b": 5.966, "c": 11.311, "beta": 90.68}, "sites": [["Fr", "2e", 0.0582, 0.25, 0.6885], ["Fr", "2e", 0.4345, 0.25, 0.173], ["Ag", "2a", 0, 0, 0], ["Ag", "2d", 0.5, 0, 0.5], ["Se", "2e", 0.7506, 0.25, 0.436], ["S", "2e", 0.7618, 0.25, 0.9459]], "relaxed_in": "r²SCAN+rVV10", "starting_structure": "a guess, made by putting other elements into another crystal's structure, with its cell estimated from like compounds, by learned potentials and a fit to DFT's volumes"}, "values": {"mean_charges_e": {"Fr": 0.8, "Ag": 0.13, "Se": -0.88, "S": -0.97}, "charges_of_unlike_sites_e": {"Ag1": 0.16, "Ag2": 0.09}, "mean_basin_volumes_Å3": {"Fr": 47.2, "Ag": 30.7, "Se": 40.5, "S": 35.6}}, "ground_state": {"method": "r²SCAN+rVV10", "program": "our DFT code", "energy_above_hull_meV_per_atom": 26, "magnetic_order": "none"}, "notes_on_the_results": {"notes": ["The basins leave out 5% of the cell, where the density is under 0.001 electrons per bohr³.", "The remaining notes are on the crystal's structure and ground state.", "The crystal's relaxation moved far from the starting structure."]}, "run_times": {"this_property": ["Our DFT code, r²SCAN+rVV10 single point with Bader charges (12 atoms, 80 k-points): 27 s on 16 vCPUs (Intel Xeon)."]}}